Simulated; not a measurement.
{"series": "Adsorption of the disubstituted silanes, SiH2X2, on Ru(0001), with a full layer of H in fcc hollows", "what_changes": "the group X", "about": "These values are gathered from the members' own records, and the series may have further members that aren't given here. A pair of members is compared in the methods that have both. The methods disagree on it if two put it in opposite orders, each by more than any stated margin, and it's otherwise too close to tell if one is within that margin. Signs are counted likewise. A percentage is null where the mean size is within the margin. Agreement between methods doesn't show that they're right.", "quantities": [{"quantity": "adsorption energy, in eV", "methods_and_checks": ["Plane-wave PAW DFT, with one adsorbate in a periodic slab's cell. A learned potential proposed the poses, r²SCAN+rVV10 relaxed the best, and the other functionals took its lowest structure, which they relaxed again on metals and left as it was elsewhere, so another form may be lower in them. Each value is for the lowest structure found in which the adsorbate stays whole, counted from the clean slab and the free adsorbate, and is negative for binding. A member that reacted in every start, or in effect in its lowest structure, is missing. Reactions weren't searched for and no barrier was calculated, so a member with no remark on a lower product may be only metastable too. Members can also differ in their cell, as each one's coverage shows, and unlike surfaces in their slab's thickness and in how fully they're ended."], "members": [{"member": "SiH2Cl2", "note": "1.0 per nm²; no bond to the surface; its class is unchecked against measurements", "r²SCAN+rVV10": -0.38, "rev-vdW-DF2": -0.32, "vdW-DF2": -0.32}, {"member": "SiH2I2", "note": "1.0 per nm²; no bond to the surface; its class is unchecked against measurements", "r²SCAN+rVV10": -0.52, "rev-vdW-DF2": -0.45, "vdW-DF2": -0.43}, {"member": "SiH2(NMe2)2", "note": "1.0 per nm²; no bond to the surface; its class is unchecked against measurements", "r²SCAN+rVV10": -0.64, "rev-vdW-DF2": -0.55, "vdW-DF2": -0.51}, {"member": "SiH2(NEt2)2", "note": "0.6 per nm²; Si bonded to the surface's Ru at 2.39 Å; the search also met a lower product of a reaction, at -1.39 eV in r²SCAN+rVV10; its class is unchecked against measurements", "r²SCAN+rVV10": -1.0, "rev-vdW-DF2": -0.68, "vdW-DF2": 0.46}, {"member": "SiH2(NHtBu)2", "note": "0.6 per nm²; H bonded to the surface's Ru at 1.65 Å; the search also met a lower product of a reaction, at -1.21 eV in r²SCAN+rVV10; its class is unchecked against measurements", "r²SCAN+rVV10": -0.93, "rev-vdW-DF2": -0.64, "vdW-DF2": 0.4}], "agreement": {"margin": 0.05, "all methods": {"on_each_member's_sign": {"agree": 3, "disagree": 2}, "on_each_pair's_order": {"agree": 3, "disagree": 7}}, "rev-vdW-DF2 against r²SCAN+rVV10": {"on_each_member's_sign": {"agree": 5, "disagree": 0}, "on_each_pair's_order": {"agree": 9, "disagree": 0, "too_close_to_tell": 1}, "mean_difference": 0.166, "mean_absolute_difference_as_percent_of_the_mean_size": 23.9, "mean_absolute_difference_in_changes_between_members_as_percent_of_their_mean_size": 44.8}, "vdW-DF2 against r²SCAN+rVV10": {"on_each_member's_sign": {"agree": 3, "disagree": 2}, "on_each_pair's_order": {"agree": 3, "disagree": 7}, "mean_difference": 0.614, "mean_absolute_difference_as_percent_of_the_mean_size": 88.5, "mean_absolute_difference_in_changes_between_members_as_percent_of_their_mean_size": 244.8}}}]}